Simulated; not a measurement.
{"reaction": "Cu(iPr-amd) + HCOOH → Cu(HCOO) + HiPr-amd", "what": "Protolysis in the gas: the HCOO of HCOOH takes the place of iPr-amd on Cu, and that leaves with its H.", "abbreviations": {"HiPr-amd": "N,N'-diisopropylacetamidine, C8H18N2", "iPr-amd": "N,N'-diisopropylacetamidinate, C8H17N2", "HCOO": "formate"}, "about": "One reaction of two uncharged molecules in the gas. The first is a precursor for atomic layer or chemical vapour deposition, a fragment of one or the product of its earlier exchanges, and the other a co-reactant, etchant, by-product or radical that it may meet. Such reactions run where doses overlap, and are only analogues of those on a surface. The reaction was listed by rule, so the same pair may react faster in another way, and its molecules may never have been made. Each is taken as a monomer, though some, such as BH3 and many of Al's, dimerise. Formulas show which atoms are joined, and no multiple bonds.", "method": {"program": "PySCF 2.15.1, in Gaussian basis sets with density fitting. Elements beyond Kr have scalar-relativistic core potentials, and lighter ones no relativity.", "search": "The learned potential OrbMol-v2 searched each molecule's shapes, conformers and spins. It sought the path from random guesses with the bonds half made, and by drawing the free molecules together, and followed each saddle down on both sides. Isomers of one complex are taken to interconvert freely.", "structures": "The lowest few forms of each molecule and the lowest path's saddles were relaxed in ωB97X-D3(BJ), in def2-TZVP with def2-SVP on C and H. So were that path's intermediates, and the reactants' complex and the deepest one where the potential binds them by over 34 kJ/mol, in one whole spin. That functional also gave the harmonic vibrations (by finite differences), the dipoles, the Mayer bond orders and the Hirshfeld charges, whose free atoms are spherical, spin-restricted Hartree–Fock ones.", "energies": "Single points on those structures in def2-TZVPD, with no counterpoise correction. ωB97M-V is the main method, and each molecule has the spin that is lowest in it. Open shells are unrestricted, and so is a singlet saddle, pair's complex or molecule with a partly filled d shell, where ωB97X-D3(BJ) finds that lower. Those states were tested for stability only in that functional, from which the others start. The d⁰ molecules of Cr, Ru and Os were tested too, unless a doubt says otherwise, but are taken as open shells only where all four functionals prefer that by 8 kJ/mol or more, since exact exchange favours it. Other singlet molecules are restricted and untested. r²SCAN has no exact exchange, and usually puts barriers too low. Spin–orbit coupling is left out, but for the levels of free O, OH and halogen atoms, which are from separate first-order PBE0 runs in our DFT code.", "thermal_terms": "Ideal gases at 1 bar, of rigid rotors with unscaled harmonic vibrations, each in one conformer. The entropy of modes under about 100 cm⁻¹ is damped by Grimme's formula. All the methods share these terms.", "rates": "Transition-state theory from the free reactants over each saddle, with Eckart's tunnelling. That is in series with their meeting, as hard spheres 5 Å across, and with the products' parting, by detailed balance with such a meeting (or for a single product, with its falling apart at kT/h). They're forward rates, in the limit of high pressure, with any complex in a steady state. An error of 10 kJ/mol changes one eightfold at 300 °C. The shared entropies' error can be tenfold too, and isn't in the spread."}, "known_errors": ["Against measurements on small molecules, ωB97M-V missed three of our five marks. Its reaction enthalpies are off by 7 kJ/mol on average (8%) in 27 cases with no transition metal, which passed, and by 20 (24%) in 14 with one, which missed. Its 16 rates of abstraction are off threefold on average, which passed. Its 12 other rates are off twentyfold, and their changes between like cases by 106%, which missed. The worst are its only two of transition metals: Ti(NMe2)4 with NH3 is ten million times too slow, for no known reason, and Fe(CO)4 with H2, which changes spin, 20,000 times too fast. Its 20 activation energies are off by 7 kJ/mol (42%), which missed. In that order CCSD(T), which lacks that Ti case, is off by 6%, 16%, elevenfold, eightfold and 21%. Four more cases have no calculated rate. Nearly all the rates are of silanes and germanes, and none is of Mo, W, Ru, Rh or Ir, nor of an exchange between centres, a silylation, an addition to an oxo or a transfer of O.", "In 47 random cases with a rate, most of them small, a separate search from other random starts gave one over ten times higher in 1 (2%), by 300,000 times, and over ten times lower in 2.", "DFT refines only the potential's lowest saddle for a stage, unless that fails. "], "molecules": {"Cu(iPr-amd)": {"spin": "singlet", "reacting_bonds": ["Cu–N 2.02 Å, order 0.49; summed over that group's 2 donor atoms, 0.97"], "charges_e": ["Cu +0.36"], "dipole_D": 0.46, "symmetry_number": 2}, "HCOOH": {"spin": "singlet", "reacting_bonds": ["H–O 0.97 Å, order 0.95"], "dipole_D": 1.52, "symmetry_number": 1}, "Cu(HCOO)": {"spin": "singlet", "reacting_bonds": ["Cu–O 2.08 Å, order 0.40; summed over that group's 2 donor atoms, 0.78"], "charges_e": ["Cu +0.48"], "dipole_D": 3.3, "symmetry_number": 2}, "HiPr-amd": {"spin": "singlet", "reacting_bonds": ["H–N 1.01 Å, order 0.98"], "dipole_D": 2.27, "symmetry_number": 1}}, "reaction_enthalpy_at_298_K_kJ_mol": {"ωB97M-V": -30.0, "PW6B95-D3(BJ)": -27.5, "PBE0-D3(BJ)": -22.8, "r²SCAN-D4": -17.9, "range": "12.1 kJ/mol, 49% of their mean size", "signs": "agree"}, "of_which_zero_point_kJ_mol": 2.3, "reaction_entropy_at_298_K_J_mol_K": 9.9, "ωB97M-V_reaction_free_energy_at_1_bar_kJ_mol": {"100 °C": -34.0, "200 °C": -35.5, "300 °C": -37.0, "400 °C": -38.6}, "paths": [{"whole_spin": "singlet", "tries": 88, "path": "The lowest found. A lower one may exist.", "stages": [{"no_barrier": "On the potential the free reactants can fall together into the products' complex with no barrier. ωB97X-D3(BJ) single points at 23 places on that approach, from +4 to -263 kJ/mol over those molecules in their lowest spins, show none over 4 kJ/mol, though one between two of them wouldn't show, and that functional and basis tend to bind more than ωB97M-V does."}], "lowest_complexes_found": [{"what": "the products' complex", "enthalpy_over_the_free_reactants_at_298_K_kJ_mol": {"ωB97M-V": -235.5, "PW6B95-D3(BJ)": -233.5, "PBE0-D3(BJ)": -240.0, "r²SCAN-D4": -257.7, "range": "24.2 kJ/mol, 10% of their mean size", "signs": "agree"}, "entropy_at_298_K_J_mol_K": -173.3, "parting": ["Cu–N 1.90 Å, order 0.62; summed over that group's 2 donor atoms, 0.65", "H–O 1.94 Å, order 0.11"], "forming": ["Cu–O 1.89 Å, order 0.63; summed over that group's 2 donor atoms, 0.71", "H–N 1.03 Å, order 0.93"], "charge_on_the_first_reactants_atoms_e": 0.39}, {"what": "the reactants' complex", "enthalpy_over_the_free_reactants_at_298_K_kJ_mol": {"ωB97M-V": -70.3, "PW6B95-D3(BJ)": -69.3, "PBE0-D3(BJ)": -74.2, "r²SCAN-D4": -97.8, "range": "28.5 kJ/mol, 37% of their mean size", "signs": "agree"}, "entropy_at_298_K_J_mol_K": -167.9, "parting": ["Cu–N 1.84 Å, order 0.81; summed over that group's 2 donor atoms, 0.83", "H–O 0.98 Å, order 0.90"], "forming": ["Cu–O 1.93 Å, order 0.45", "H–N 3.52 Å, order 0.00"], "charge_on_the_first_reactants_atoms_e": -0.15}]}], "rates": {"no_saddle": "The methods enter only by the reaction's free energy, so their agreement says nothing of the rate's error.", "°C": [100, 200, 300, 400], "log10_rate_constant_cm3_per_molecule_and_s": {"hard spheres": [-9.4, -9.4, -9.4, -9.3]}, "ωB97M-V_log10_chance_per_collision": [0.0, 0.0, 0.0, 0.0], "ωB97M-V_limited_at_300_°C_by": "the reactants' meeting, so this is only a ceiling, and the need to line up can make the real rate far lower"}, "doubts": ["Some of these results are doubtful; see the notes after them."], "notes_on_the_results": {"doubts": ["At 100 °C and 1 bar a complex's free energy in ωB97M-V is 136 kJ/mol under both the free reactants' and the products'. So once collisions have cooled it the pair can be held there, and the products may come far more slowly than this rate, which counts only free reactants."]}, "run_times": ["search over shapes, conformers and spins, with the learned potential OrbMol-v2, 2 runs (28 atoms): 116 to 158 s each on 16 vCPUs (AMD EPYC).", "ωB97X-D3(BJ) relaxations and vibrations, and single points in four functionals, in PySCF, 2 runs (5 to 28 atoms): 228 to 2,602 s each on 16 vCPUs (AMD EPYC).", "search over shapes, conformers and spins, with the learned potential OrbMol-v2, 2 runs (5 atoms): 20 to 21 s each on 4 vCPUs (AMD EPYC).", "ωB97X-D3(BJ) relaxations and vibrations, and single points in four functionals, in PySCF (5 atoms): 63 s on 4 vCPUs (AMD EPYC).", "ωB97X-D3(BJ) relaxations and vibrations, and single points in four functionals, in PySCF (28 atoms): 2,157 s on 8 vCPUs (AMD EPYC).", "search for a reaction's path, with the learned potential OrbMol-v2 (33 atoms): 1,657 s on 16 vCPUs (AMD EPYC).", "ωB97X-D3(BJ) single points along a path, in PySCF (33 atoms): 2,416 s on 16 vCPUs (Intel Xeon).", "ωB97X-D3(BJ) relaxation of a complex, its vibrations, and single points in four functionals, in PySCF, 2 runs (33 atoms): 5,508 to 5,851 s each on 16 vCPUs (Intel Xeon)."]}